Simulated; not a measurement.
{"film": "amorphous In–Ga–Zn oxide (In:Ga:Zn = 3:1:2)", "defect": "one added F", "series": "Added F atoms in amorphous In–Ga–Zn oxide (In:Ga:Zn = 3:1:2), from site to site", "method": "Plane-wave PAW DFT in our DFT code, at the one k-point (¼, ¼, ¼) and at the film's own fixed lattice. r²SCAN found the structures, with the middle of a smooth cutoff at 330 eV in the searches and then at 540 eV. HSE06, DD-PBE0 and HISS are single points at those structures, at 510 eV. DD-PBE0 has 1/ε∞ = 0.26 of exact exchange, by the film's calculated ε∞, and HISS is a double range-separated hybrid. An even number of electrons was relaxed without spin, and then tested for a lower magnetic state in r²SCAN, but not in the hybrids. \"HSE06, relaxed\" is no single point, but has each structure converged again in HSE06. At each charge DFT relaxed starting structures about the site. Where a first round of those gave a form of the wanted sort, with an even number of electrons, a learned potential proposed more. The lowest form of that sort was taken, which needn't be the lowest in the cell. Where hops were searched, it then settled, step by step, into any lower minimum that it reaches with its charge kept, either over less than 0.2 eV or, if that minimum is no hop away, by a way no higher than its lowest hop. The film wasn't annealed about it. Only the ion F⁻ was searched, between the film's atoms or in the place of an O that it pushes out. The first starts lay within about 3.5 Å of the chosen O, and were followed wherever they relaxed to. A hop moves the defect by over 1.5 Å, or changes which anions are bonded to each other. It keeps its charge all the way, and in r²SCAN has a barrier back of at least 0.15 eV. Ways on which the charge leaves for a band weren't aimed at, and don't count. A move of under 2.5 Å counts only if the ion both loses a metal and gains one. Changing places with an O was hardly searched. A hop may only cross the void that it's in, and leaving that can take several times as much, so the lowest doesn't show how mobile it is. A hop's barrier is r²SCAN's highest saddle over the start, with no zero-point energy or correction for images. Where it has several, those within 0.1 eV of that one were tested too, and some lower ones, as where its prefactor is large. Its rate adds the waiting time over any of them that lengthens the wait by a quarter or more in some method. An untested one may still be the slowest. A rate is along that one way, and counts no time in any minimum but the start. A hop's end may fall further. A single hop may be undone, so these aren't the activation energies of diffusion. Climbing-image nudged elastic bands (NEBs) ran towards the likeliest neighbouring minima. A saddle was sought at each hump, and any that converged was relaxed down both sides, until saddles, or NEBs with no hump, joined the two ends, or a few rounds had run. The lowest hops found are given, with each sort of end in turn. Rates are from harmonic transition-state theory with quantum modes and no thermal expansion, times Skodje and Truhlar's tunnelling factor for a parabolic barrier. A prefactor is one saddle's rate divided by exp(−barrier/kT), so it includes the zero-point energy, which the barrier leaves out. Every method's rate has r²SCAN's prefactor, in which any other mode within 15 cm⁻¹ of zero counts as 15. The modes are the whole cell's, at the lower cutoff. Structures and charges are r²SCAN's. A way that was still unjoined after a few rounds of NEBs was dropped, unless those put it under every joined hop, in which case more were run. In, Ga and Zn count as bonded to O, F or N within 2.65, 2.35 and 2.5 Å, and to Cl within 0.35 more. Two anions are bonded within 2.1 Å, or 2.3 with Cl. A metal's count of O leaves out an added O₂. Its bond to O is broken or made if it passes that length by 0.15 Å on both sides.", "film's_making": "The film is modelled by 7 cubic, periodic and stoichiometric cells of 168 atoms, with no surface and no hydrogen of their own. A learned potential cooled each from a melt, at 10 K/ps from 1,900 to 700 K, at no pressure. 1 more of this film's cells was dropped for beginning to crystallise. r²SCAN relaxed the cells to zero pressure, though a cube keeps a shear stress of about 1 GPa, and aged them: it put a vacancy (neutral, and +2) or a proton at each O, or a hydride beside each metal atom, relaxed, undid that and relaxed again, and kept any form that was over 0.04 eV lower with no O–O or metal–metal bond. A wider search can still find lower ones. A sputtered or ALD film isn't made so, and its structure may differ.", "known_errors": "At 14 sites of seven such defects in two compositions, r²SCAN's search was repeated with about twice the starts and paths. Two, of F and Cl in an O's place, found lower starts and hadn't ended. Of the others' 14 lowest barriers, eight stayed within 0.05 eV, and six fell, by 3 to 23%, so a lower hop is often missed. Converged again in cells four times as large, in r²SCAN at the lower cutoff, 13 barriers moved by 0.06 eV (root mean square; 4% of their mean), and one of them by about 20%. Another, which moves 26 atoms, didn't converge there. At the same structures, 94 r²SCAN barriers, none of them O₂'s, differed in VASP by 0.05 eV (root mean square; 4% of their mean), and the oxide ion's by 9%. Against the RPA at the same structures, 131 barriers of F, Cl, N₂ and the oxide ion differed by 8% in r²SCAN, 4% in HSE06, 5% in DD-PBE0 and 14% in HISS (root mean squares, over their mean of 1.3 eV). These defects' prefactors weren't tested, and nor was the harmonic approximation.", "lab_check": "We know of no measured barrier or rate that is surely this defect's, so these values are unchecked.", "cell": {"atoms": "In36 Ga12 Zn24 O96", "side_Å": 12.86, "film's_density_g/cm³": 6.19}, "site": "cell 6, site 148, an O that was chosen at random, apart from its cell's others", "charges": [{"charge": "−1", "start": {"it_is": "a fluoride ion", "its_anions": [{"atom": "F", "its_metals_(and_how_many_O_each_has)": "Zn at 2.02 Å (4 O), Zn at 2.07 Å (3 O), In at 2.31 Å (5 O)", "Bader_charge_e": -0.81}]}, "search": "21 relaxations at neighbouring places, 24 NEBs and 20 saddles, some of which may be the same", "hops": [{"hop": "F moves to another place", "its_move_Å": 3.93, "its_metals": {"kept": "Zn", "lost": "InZn", "gained": "In"}, "saddles_on_the_way": 1, "film's_change": {"furthest_move": "F by 3.93 Å", "move_over_0.5_Å": "1 F and 1 O"}, "saddle": {"its_unstable_mode_moves_most": "F", "its_anions": [{"atom": "F", "its_metals_(and_how_many_O_each_has)": "Ga at 1.99 Å (5 O), Zn at 2.08 Å (4 O), Zn at 2.24 Å (4 O)", "Bader_charge_e": -0.81}], "atoms_within_3.5_Å_of_the_moving_F_xyz": "F 0.00 0.00 0.00; Ga -1.16 -1.11 1.17; Zn -0.06 1.81 1.02; Zn 0.04 -1.67 -1.50; O -0.02 -2.39 0.32; O 1.55 1.85 -0.09; O -1.45 0.78 1.92; O -2.59 -0.58 -0.08; Zn 1.70 -1.77 1.12; O -0.41 -0.33 -2.82; Ga 2.70 0.76 -0.92; O 2.81 -0.92 -0.21; O -0.52 -1.44 3.02", "imaginary_wavenumber_cm⁻¹": 67}, "end": {"it_is": "a fluoride ion", "its_anions": [{"atom": "F", "its_metals_(and_how_many_O_each_has)": "Zn at 2.04 Å (4 O), In at 2.22 Å (5 O)", "Bader_charge_e": -0.81}]}, "end_over_the_start_eV": {"r²SCAN": 1.05, "HSE06": 1.1, "DD-PBE0": 1.11, "HISS": 1.16, "HSE06, relaxed": 1.1}, "barrier_eV": {"r²SCAN": 1.55, "HSE06": 1.59, "DD-PBE0": 1.59, "HISS": 1.7, "HSE06, relaxed": 1.59}, "barrier's_range_across_methods": {"eV": 0.15, "percent_of_their_mean": 9}, "zero-point_change_eV": -0.03, "rates": {"100 °C": {"prefactor_THz": 22.0, "log10_of_the_rate_per_second": {"r²SCAN": -7.6, "HSE06": -8.1, "DD-PBE0": -8.2, "HISS": -9.6, "HSE06, relaxed": -8.1}, "range_in_decades": 2.0}, "250 °C": {"prefactor_THz": 21.0, "log10_of_the_rate_per_second": {"r²SCAN": -1.6, "HSE06": -2.0, "DD-PBE0": -2.0, "HISS": -3.1, "HSE06, relaxed": -2.0}, "range_in_decades": 1.4}, "400 °C": {"prefactor_THz": 21.0, "log10_of_the_rate_per_second": {"r²SCAN": 1.7, "HSE06": 1.4, "DD-PBE0": 1.4, "HISS": 0.6, "HSE06, relaxed": 1.4}, "range_in_decades": 1.1}}}, {"hop": "F moves to another place", "its_move_Å": 3.31, "its_metals": {"kept": "In", "lost": "Zn2", "gained": "InZn"}, "saddles_on_the_way": 2, "film's_change": {"furthest_move": "F by 3.31 Å", "move_over_0.5_Å": "1 F, 3 O and 2 Zn", "bonds_broken": "1 In–O and 3 Zn–O", "bonds_made": "1 In–O and 2 Zn–O"}, "saddle": {"its_unstable_mode_moves_most": "F", "its_anions": [{"atom": "F", "its_metals_(and_how_many_O_each_has)": "In at 2.06 Å (4 O), Zn at 2.32 Å (4 O), In at 2.50 Å (6 O)", "Bader_charge_e": -0.8}], "atoms_within_3.5_Å_of_the_moving_F_xyz": "F 0.00 0.00 0.00; In 1.13 -1.73 -0.06; Zn -1.67 1.55 0.46; O 0.13 2.38 0.01; In 1.16 1.41 -1.71; O 1.91 -0.64 -1.60; O -0.92 -2.42 -0.29; O -1.98 0.11 1.73; In 1.37 1.89 1.64; O 2.64 1.40 0.04; O 1.42 0.05 2.70; In -2.49 -1.88 1.16; Zn -0.57 0.14 3.38; O -2.48 2.07 -1.34", "imaginary_wavenumber_cm⁻¹": 104}, "end": {"it_is": "a fluoride ion", "its_anions": [{"atom": "F", "its_metals_(and_how_many_O_each_has)": "In at 2.17 Å (4 O), Zn at 2.31 Å (4 O), In at 2.34 Å (5 O)", "Bader_charge_e": -0.8}]}, "end_over_the_start_eV": {"r²SCAN": 0.34, "HSE06": 0.35, "DD-PBE0": 0.34, "HISS": 0.3, "HSE06, relaxed": 0.34}, "barrier_eV": {"r²SCAN": 1.62, "HSE06": 1.63, "DD-PBE0": 1.64, "HISS": 1.65, "HSE06, relaxed": 1.64}, "barrier's_range_across_methods": {"eV": 0.04, "percent_of_their_mean": 2}, "zero-point_change_eV": 0.01, "rates": {"100 °C": {"prefactor_THz": 14.0, "log10_of_the_rate_per_second": {"r²SCAN": -8.7, "HSE06": -8.9, "DD-PBE0": -9.0, "HISS": -9.2, "HSE06, relaxed": -8.9}, "range_in_decades": 0.5}, "250 °C": {"prefactor_THz": 16.0, "log10_of_the_rate_per_second": {"r²SCAN": -2.4, "HSE06": -2.5, "DD-PBE0": -2.6, "HISS": -2.7, "HSE06, relaxed": -2.5}, "range_in_decades": 0.4}, "400 °C": {"prefactor_THz": 17.0, "log10_of_the_rate_per_second": {"r²SCAN": 1.1, "HSE06": 1.0, "DD-PBE0": 1.0, "HISS": 0.9, "HSE06, relaxed": 1.0}, "range_in_decades": 0.3}}}], "barriers_of_the_other_hops_that_were_found,_in_r²SCAN_at_the_lower_cutoff_eV": [1.64, 1.71, 1.88]}], "note_on_the_runs": "A run of rough relaxations has up to four, with the time of all and the steps of the longest.", "run_times": ["rough r²SCAN relaxations of a search, in our DFT code, 6 runs (169 atoms): 338 to 2,266 s each on 4 vCPUs (AMD EPYC, Intel Xeon).", "rough r²SCAN bands, with their saddles and descents, in our DFT code, 24 runs (169 atoms): 304 to 6,937 s each on 4 vCPUs (AMD EPYC, Intel Xeon).", "r²SCAN saddle search and single point, in our DFT code, 2 runs (169 atoms): 252 to 256 s each on 8 vCPUs (AMD EPYC).", "single points in HSE06, DD-PBE0, HISS, with the search for lower states, in our DFT code, 4 runs (169 atoms): 42 to 80 s each on one H100.", "HSE06 saddle search and single point, in our DFT code, 2 runs (169 atoms): 36 to 39 s each on one H100.", "r²SCAN relaxation and single point, in our DFT code, 2 runs (169 atoms): 208 to 216 s each on 8 vCPUs (AMD EPYC).", "HSE06 relaxation and single point, in our DFT code, 2 runs (169 atoms): 24 to 25 s each on one H100.", "the whole cell's rough r²SCAN force constants, by finite differences, in our DFT code, 3 runs (169 atoms): 204 to 287 s each on one H100."]}